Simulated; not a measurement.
{"formula": "CuV2Te4", "space_group": "Fd-3m", "property": "magnetic ground state among collinear orders", "method": {"name": "r²SCAN+rVV10", "program": "dft", "known_error": "On metals of V to Ni other than oxides and halides in our tests, it told rightly whether a magnet has a net moment or is an antiferromagnet in 82 of 96, made strong magnets' net moments 14% too large on average, and gave moments to 13 of 22 that have no magnetic order. Its competing phases and elements may have used any of our builds. Put on one zero, their energies agreed within 0.13 meV per atom in nine of ten, but about one magnetic run in fifty ended in another state."}, "notes": ["The moments are spins alone, and a site's is that within a sphere whose radius is about 0.4 of its atom's shortest bond.", "The values with spin–orbit coupling rest on a further run, with no atom moved and the spins started along c. All the others leave it out.", "The polarisation is averaged over about 0.1 eV.", "Moments that are too large can reverse the polarisation's sign, as they do in iron.", "In our tests, without rVV10, r²SCAN made most magnetic metals' net moments too large, a few by over half. A weak moment can be several times too large, and even a large one may not be real."], "caution": "Some of these results are doubtful; see the notes after them.", "values": {"magnetic_order": "ferromagnetic", "kind_of_order_is_decided_in_this_method": true, "net_moment_μB_per_formula_unit": 3.63, "magnetisation_T": 0.24, "site_moments_μB": {"Cu": -0.08, "V": 1.96, "Te": -0.11}, "spin_polarisation_at_fermi_level_percent": 53, "with_spin_orbit": {"sizes_of_spin_moments_μB": {"V": 1.96}, "net_spin_moment_μB_per_formula_unit": 3.59}, "without_it_on_the_same_k_points": {"sizes_of_spin_moments_μB": {"V": 1.95}, "net_spin_moment_μB_per_formula_unit": 3.47}, "list_of_orders_from_another_structure_or_filling": [{"order": "parallel spins", "energy_meV_per_magnetic_atom": 0}, {"order": "spins opposed in none of the V–V pairs at 3.90 Å, half at 3.98 Å and all at 6.93 Å", "energy_meV_per_magnetic_atom": 35}, {"order": "spins opposed in none of the V–V pairs at 3.90 Å, all at 3.98 Å and none at 6.93 Å", "energy_meV_per_magnetic_atom": 37}, {"order": "spins opposed in all of the V–V pairs at 3.90 Å, half at 3.98 Å and all at 6.93 Å", "energy_meV_per_magnetic_atom": 53}]}, "structure": {"origin_choice": 2, "cell": {"a": 11.178}, "sites": [["Cu", "8a", 0.125, 0.125, 0.125], ["V", "16d", 0.5, 0.5, 0.5], ["Te", "32e", 0.2547, 0.2547, 0.2547]], "relaxed_in": "r²SCAN+rVV10", "starting_structure": "a guess, made by putting other elements into another crystal's structure, and relaxing or resizing it with learned potentials"}, "ground_state": {"method": "r²SCAN+rVV10", "program": "dft", "energy_above_hull_meV_per_atom": 63}, "notes_on_the_results": {"notes": ["By their coarse meshes of k-points, the list's energies can be several meV off.", "The runs in the list of orders had another structure, spin state or filling of the orbitals than the ground state, so their energies don't measure the coupling of its spins.", "This is the lowest state found from 20 collinear starts. The list's distances and energies, per V, are from rougher runs with fewer k-points, on one structure close to the final one. With the two compared states relaxed and with the full k-points, the best other state lies 29 meV per V higher. The list leaves out further states, from +56 up.", "Parallel spins gain 34 meV per V on leaving the crystal's symmetry, under which the electrons share a degenerate level's orbitals equally. That comes from filling some of those orbitals rather than others, together with the distortion, and mostly from the filling if the atoms hardly move.", "A distortion to a lower symmetry strains the crystal by up to 2.3% and shifts atoms by up to 0.06 Å, which is averaged out in the structure that is given."]}}